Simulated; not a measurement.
{"property": "segregation of a dopant, solute or vacancy to a planar fault", "host": "BN", "host_structure": "zinc-blende", "fault": "coherent twin boundary on (1 1 1)", "guest": "Mg on a site of B, at a charge of −1", "series": ["Guests on sites of B at the coherent twin boundary on (1 1 1) in zinc-blende BN"], "definition": "A segregation energy is that of the cell with the guest at a site, less that with it at the reference, 7.6 Å from the fault's middle. A negative one means that the fault binds the guest. The twin is a rotated one, which keeps the crystal's polarity. The cell has a uniform background of opposite charge, and no free carriers. The record is for this charge alone, which needn't be the stable one. The fault is polar: in r²SCAN an electron's potential energy steps by +0.04 eV across it, as the height rises towards the cation face. So a negative guest lies 0.040 eV higher anywhere above the fault, until free carriers screen the step. Its energies are shifted to count from the crystal on the other side, with the repeated cell's own field taken out. Every method takes r²SCAN's step, so they agree more than they otherwise would.", "method": "r²SCAN, with plane waves and PAW, in a fixed periodic cell of 384 sites, in which the faults lie 17 Å apart and the guest 8.8 Å from its images. The learned potential PET-MAD, which knows no charge, relaxed 24 starts, with the guest or its neighbours pushed off each site. r²SCAN relaxed every atom, from each ideal site, shaken and without symmetry. The plane waves faded out smoothly about a cutoff of 510 eV, with Gaussian smearing of 0.01 eV, and energies are taken to zero width. The k-mesh was 3×3×1, shifted off Γ. The DFT code's search for lower electronic states ran on each final structure, and included magnetic ones. HSE06 and PBEsol repeated the main sites as single points on r²SCAN's structures, at 480 and 480 eV. The structures were scaled by 0.999 for PBEsol, which brings the pure host to that functional's own volume. There is no spin–orbit coupling, and no vibration or temperature. Neighbours are listed out to 1.91 Å, or to 1.22 times the nearest one's distance if that is more.", "known_errors": "No segregation energy has been checked against a measurement. Wider or longer cells moved ten guests' energies by 0.003 eV (3%) on average, and at most by 0.019. A search with about three times the starts, and harder shakes, changed one of 32 cases drawn at random by over 0.01 eV: an interstitial H, by 0.08. None of those guests had a lone pair.", "segregation_energy_on_the_site_nearest_the_fault's_middle_eV": {"r2SCAN": -0.128, "HSE06": -0.128, "PBEsol": -0.123}, "agreement": "The methods agree on the sign. They span 0.005, or 4% of their mean size.", "lowest_site_near_the_fault": {"height_ang": 1.31, "segregation_energy_eV": {"r2SCAN": -0.339, "HSE06": -0.328, "PBEsol": -0.321}}, "sites": [{"height_ang": -0.79, "segregation_energy_eV": {"r2SCAN": -0.128, "HSE06": -0.128, "PBEsol": -0.123}, "r2SCAN": {"without_the_guest": {"stacking": "hexagonal", "neighbours_ang": "3 N at 1.564, 1 N at 1.576", "bader_charge_e": 2.26}, "neighbours_ang": "4 N at 1.823", "move_off_the_site_ang": 0.02, "bader_charge_e": 1.67, "gap_on_a_mesh_that_misses_the_band_edges_eV": 4.25}}, {"height_ang": 1.31, "segregation_energy_eV": {"r2SCAN": -0.339, "HSE06": -0.328, "PBEsol": -0.321}, "r2SCAN": {"without_the_guest": {"stacking": "cubic", "neighbours_ang": "4 N at 1.564", "bader_charge_e": 2.27}, "neighbours_ang": "3 N at 1.828, 1 N at 1.845", "move_off_the_site_ang": 0.06, "bader_charge_e": 1.68, "gap_on_a_mesh_that_misses_the_band_edges_eV": 4.22}}, {"height_ang": -2.88, "segregation_energy_eV": {"r2SCAN": 0.017}, "r2SCAN": {"without_the_guest": {"stacking": "cubic", "neighbours_ang": "4 N at 1.563", "bader_charge_e": 2.26}, "neighbours_ang": "4 N at 1.819", "move_off_the_site_ang": 0.0, "bader_charge_e": 1.67, "gap_on_a_mesh_that_misses_the_band_edges_eV": 4.19}}, {"height_ang": 3.39, "segregation_energy_eV": {"r2SCAN": 0.037}, "r2SCAN": {"without_the_guest": {"stacking": "cubic", "neighbours_ang": "4 N at 1.563", "bader_charge_e": 2.26}, "neighbours_ang": "4 N at 1.820", "move_off_the_site_ang": 0.01, "bader_charge_e": 1.67, "gap_on_a_mesh_that_misses_the_band_edges_eV": 4.15}}, {"height_ang": -7.04, "segregation_energy_eV": {"r2SCAN": 0.0}, "r2SCAN": {"without_the_guest": {"stacking": "cubic", "neighbours_ang": "4 N at 1.563", "bader_charge_e": 2.26}, "neighbours_ang": "4 N at 1.820", "move_off_the_site_ang": 0.01, "bader_charge_e": 1.67, "gap_on_a_mesh_that_misses_the_band_edges_eV": 4.08}}, {"height_ang": 7.56, "role": "the reference", "stands_at_eV": 0.04, "r2SCAN": {"without_the_guest": {"stacking": "cubic", "neighbours_ang": "4 N at 1.563", "bader_charge_e": 2.26}, "neighbours_ang": "4 N at 1.820", "move_off_the_site_ang": 0.01, "bader_charge_e": 1.67, "gap_on_a_mesh_that_misses_the_band_edges_eV": 4.08}}], "clean_fault_r2SCAN": {"energy_mJ_per_m2": 93.8, "expansion_along_the_normal_ang": 0.019, "volume_for_each_site_ang3": 5.89}, "perfect_crystal_r2SCAN": {"space_group": "F-43m (216)", "unstrained_cell_to_which_the_indices_refer": {"a_ang": 3.61, "b_ang": 3.61, "c_ang": 3.61, "alpha": 90.0, "beta": 90.0, "gamma": 90.0}, "bulk_modulus_at_fixed_shape_and_sites_GPa": 391, "unstrained_gap_eV": 5.0}, "structures_r2SCAN": {"about": "The atoms are those nearest the guest, in Å from it, with z along the fault's normal.", "cell_ang": [[7.657, -4.421, 0.0], [0.0, 8.842, 0.0], [0.0, 0.0, 33.382]], "at_a_height_of_-0.79_ang": ["Mg 0.000 0.000 0.000", "N 0.000 0.000 1.822", "N -1.478 0.853 -0.643", "N 0.000 -1.707 -0.643", "N 1.478 0.853 -0.643", "B 1.324 2.220 -0.055", "B 2.584 0.037 -0.055", "B -1.260 -2.256 -0.055", "B 1.260 -2.256 -0.055", "B -2.584 0.037 -0.055", "B -1.324 2.220 -0.055", "B -1.271 0.734 2.131", "B 0.000 -1.468 2.131", "B 1.271 0.734 2.131", "B -1.318 0.761 -2.128", "B 0.000 -1.522 -2.128", "B 1.318 0.761 -2.128"], "at_the_reference": ["Mg 0.000 0.000 0.000", "N 0.000 0.000 1.820", "N 1.479 0.854 -0.629", "N 0.000 -1.708 -0.629", "N -1.479 0.854 -0.629", "B -1.269 -0.733 2.126", "B 1.269 -0.733 2.126", "B 0.000 1.465 2.126", "B 1.321 2.221 -0.042", "B 2.584 0.034 -0.042", "B -1.263 -2.255 -0.042", "B 1.263 -2.255 -0.042", "B -2.584 0.034 -0.042", "B -1.321 2.221 -0.042", "B 1.319 0.761 -2.113", "B 0.000 -1.523 -2.113", "B -1.319 0.761 -2.113"]}, "run_times": ["r²SCAN relaxation of the perfect crystal, in the DFT code (2 atoms): 6 s on 8 vCPUs (AMD EPYC).", "r²SCAN relaxation of a fault, with single points of it and of the perfect crystal, in the DFT code, 2 runs (32 to 68 atoms): 139 to 460 s each on 16 vCPUs (Intel Xeon).", "a search of a guest's sites and forms on the learned potential PET-MAD (384 atoms): 416 s on 16 vCPUs (Intel Xeon).", "r²SCAN runs of the wide cell without a guest, in the DFT code, 2 runs (384 atoms): 30 to 224 s each on 16 vCPUs (AMD EPYC).", "r²SCAN relaxation and single point of a guest at one site, in the DFT code, 6 runs (384 atoms): 466 to 1,423 s each on 16 vCPUs (AMD EPYC, Intel Xeon).", "HSE06 single points on r²SCAN's structures, in the DFT code (384 atoms): 4,690 s on 32 vCPUs (AMD EPYC).", "PBEsol search for the perfect crystal's volume, in the DFT code (2 atoms): 4 s on 8 vCPUs (AMD EPYC).", "PBEsol single points on r²SCAN's structures, in the DFT code, 3 runs (384 atoms): 294 to 432 s each on 16 vCPUs (AMD EPYC 9755)."]}